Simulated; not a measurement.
{"formula": "Sc2Au3In5", "space_group": "Cmc2_1", "property": "orbital make-up of the electronic states", "method": {"name": "r²SCAN, with Löwdin's projections of the states", "program": "our DFT code", "known_error": "In our tests on 61 crystals, our DFT code and VASP agreed within 0.05 eV on a centre and 1 point on a share nine times in ten, but another choice of orbitals often changes a share by 10 to 60% of itself, and typically moves a centre by 0.1 eV, or by 0.3 for an early metal's d and 0.7 for a metal's p."}, "notes": ["Our DFT code projects the states on free atoms' orbitals, made orthogonal by Löwdin's method, and our own script averages over energy, so counts and shares are approximate.", "A shell's centre is the mean energy of the middle 80% of its filled states, over all its element's atoms, and its marks are the means around their 10% and 90% points. Its count includes its share of the bonds, so a formally empty shell has one too.", "Energies are from the Fermi level, and states are counted down to −12 eV, or −17 for Sc 3d, In 5s and In 5p. A shell may have gaps between its marks, so its centre is a mean and needn't be a level. Weight in a distant band can pull a mark far out, and the centre too.", "Densities of states are of both spins, and are converged to about 5%, except beside narrow peaks and in dips. Those at the Fermi level are averaged over about 0.1 eV, so beside a steep edge they take in its tail.", "The rest of the states lies in shells that aren't named, such as most elements' outer s, or in no orbital, as between the atoms. Most metals' empty p shells aren't projected on, so their neighbours' counts and shares take in part of that weight.", "The d shell of Sc is wide enough to take in part of the neighbours' states, so its weight in the filled states and at the Fermi level can be too high.", "These states are calculated without spin–orbit coupling, which would split Au 5d and In 5p."], "values": {"filled_shells": {"Sc 3d": {"electrons_per_atom": 1.8, "centre_eV": -1.78, "lower_mark_eV": -5.8, "upper_mark_eV": -0.2}, "Au 5d": {"electrons_per_atom": 9.5, "centre_eV": -5.39, "lower_mark_eV": -6.3, "upper_mark_eV": -4.3}, "In 5s": {"electrons_per_atom": 1.2, "centre_eV": -5.95, "lower_mark_eV": -9.0, "upper_mark_eV": -1.7}, "In 5p": {"electrons_per_atom": 2.3, "centre_eV": -3.4, "lower_mark_eV": -7.5, "upper_mark_eV": -0.6}}, "states_at_the_fermi_level_per_eV_per_atom": 0.32, "mean_states_per_eV_per_atom_in_ranges_from_the_fermi_level": {"−1.5 to 0 eV": 0.47, "−0.3 to 0 eV": 0.35, "0 to 0.3 eV": 0.29, "0 to 1.5 eV": 0.6}, "shares_at_the_fermi_level_percent": {"Sc 3d": 46, "In 5p": 33, "In 5s": 6, "Au 5d": 5, "the rest": 10}, "states_at_the_fermi_level_per_eV_per_atom_of_its_element": {"Sc 3d": 0.74, "Au 5d": 0.05, "In 5s": 0.037, "In 5p": 0.21}}, "structure": {"cell": {"a": 4.374, "b": 26.558, "c": 7.441}, "sites": [["Sc", "4a", 0, 0.023, 0], ["Sc", "4a", 0, 0.3245, 0.0667], ["Au", "4a", 0, 0.1081, 0.7652], ["Au", "4a", 0, 0.2746, 0.565], ["Au", "4a", 0, 0.4573, 0.7664], ["In", "4a", 0, 0.0978, 0.3831], ["In", "4a", 0, 0.2041, 0.2806], ["In", "4a", 0, 0.2075, 0.8507], ["In", "4a", 0, 0.381, 0.51], ["In", "4a", 0, 0.4471, 0.1488]], "relaxed_in": "r²SCAN", "starting_structure": "a guess, made by putting other elements into a known structure and scaling its cell"}, "ground_state": {"method": "r²SCAN", "program": "our DFT code", "energy_above_hull_meV_per_atom": 71, "magnetic_order": "none"}, "notes_on_the_results": {"notes": ["Within 1.5 eV of the Fermi level the density of states, per eV and atom and averaged over about 0.1 eV, is highest (0.90) at +1.10 eV. Within 1.5 eV of the Fermi level it is lowest (0.27) at +0.45 eV."]}, "run_times": {"this_property": ["Our DFT code, r²SCAN single point with density of states (20 atoms, 320 k-points, 2,025-point k-mesh for the density of states): 7.4 min on 16 vCPUs (Intel Xeon)."]}}